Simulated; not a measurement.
{"series": "Core-level shifts of the host's atoms around a guest on a site of Si next to F on a site of O in hafnon, HfSiO₄", "what_changes": "the guest and the charge, and with them at times the shape or the kind of site", "about": "These values are gathered from the members' own records, and the series may have further members that aren't given here. A pair of members is compared in the methods that have both. The methods disagree on it if two put it in opposite orders, each by more than any stated margin, and it's otherwise too close to tell if one is within that margin. Signs are counted likewise. A percentage is null where the mean size is within the margin. Agreement between methods doesn't show that they're right.", "quantities": [{"quantity": "the Hf 4f shift of the defect's own Hf, or else of the one whose bonds it changes most, or if our count of bonds finds none, of the one within 5.5 Å that has the largest initial-state shift, against its own site in the perfect crystal (or, if it's on none, the mean of the sites), in eV", "methods_and_checks": ["Each is a ΔSCF shift in VASP, with a whole core hole, on r²SCAN's structure in a cell of 180 sites, and is positive for a higher binding energy. A small v is a vacancy. This method missed its lab check: r²SCAN's shifts of hosts' atoms were a mean 56% off those measured for the same bonds at surfaces, at interfaces and in films, mostly too large at charged defects and too small at neutral ones, and its shifts of guests were 89% off. That of Si–H in silicon had the wrong sign, and no metal's line was checked. In our tests on a few gas molecules, this PAW file for Hf, with its frozen core, made Hf 4f shifts from the HfO₂ molecule's line about 0.3 eV (19%) larger than all-electron ΔSCF's in PySCF."], "members": [{"member": "Al_Si–F_O(0)", "note": "The Hf is on or near a site of its own, 2.2 Å from the nearest part of the defect, and has 7 O at 2.05 to 2.28 Å and 1 F at 2.18 Å. Another Hf's initial-state shift in r²SCAN is the other way, -0.24 eV against this one's +0.26.", "r²SCAN": 0.28, "HSE06": 0.29, "PBEsol": 0.27}, {"member": "B_Si–F_O(0)", "note": "The Hf is on or near a site of its own, 2.2 Å from the nearest part of the defect, and has 7 O at 2.09 to 2.30 Å and 1 F at 2.21 Å.", "r²SCAN": 0.21, "HSE06": 0.23, "PBEsol": 0.2}], "agreement": {"margin": 0.1, "all methods": {"on_each_member's_sign": {"agree": 2, "disagree": 0}, "on_each_pair's_order": {"agree": 0, "disagree": 0, "too_close_to_tell": 1}}, "HSE06 against r²SCAN": {"on_each_member's_sign": {"agree": 2, "disagree": 0}, "on_each_pair's_order": {"agree": 0, "disagree": 0, "too_close_to_tell": 1}, "mean_difference": 0.015, "mean_absolute_difference_as_percent_of_the_mean_size": 6.1, "mean_absolute_difference_in_changes_between_members_as_percent_of_their_mean_size": null}, "PBEsol against r²SCAN": {"on_each_member's_sign": {"agree": 2, "disagree": 0}, "on_each_pair's_order": {"agree": 0, "disagree": 0, "too_close_to_tell": 1}, "mean_difference": -0.01, "mean_absolute_difference_as_percent_of_the_mean_size": 4.1, "mean_absolute_difference_in_changes_between_members_as_percent_of_their_mean_size": null}}}]}